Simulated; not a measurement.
{"material": "C2 Ni₅Ge₃(001) on F-43m AlP(110)", "family": "metals on semiconductors and insulators", "design": {"substrate": "AlP", "film": "Ni5Ge3", "fit": 1}, "method": "One abrupt interface between two stoichiometric slabs in vacuum, at 0 K, with the film strained to the substrate. Indices are on the axes of each space group's standard setting. Each crystal was relaxed beforehand in r²SCAN+rVV10 in VASP. The learned potential PET-MAD ranked its faces and endings, and with D3 chose the arrangement, and but for magnetic metals and some other magnets set the film's thinning and inner displacements and each slab's far face, which DFT holds as they are. r²SCAN+rVV10 in our DFT code (PAW, 480 eV, dipole correction) relaxed up to 6 Å on each side of the interface, and the same atoms of each slab alone, for up to three pairs of endings. The values are those of the pair with the highest work of separation less the cost of its two cuts, which is the potential's less what the bare slabs gain in DFT. Band edges are those of the unstrained bulk crystals in HSE06, plus any spin–orbit shift from r²SCAN in VASP, lined up by the atoms' potentials in each slab's middle, and followed to the interface along any field there.", "check_against_measurements": {"summary": "The barriers were compared with published measurements on 249 pairs, whatever face was measured and with a pair's two barriers related by its measured gap, and were 0.45 eV off for electrons and 0.53 for holes (root mean square), with the largest misses on wide gaps. Their differences between two substrates under one metal beat predicting none, though for electrons only narrowly without the gaps of over 5 eV, but those between two metals on one substrate didn't: they were 0.44 eV off against 0.38, though 70% of those measured at 0.2 eV or more had the right sign. The works were compared with those of 62 pairs, mostly from liquid drops on ceramics or glass and then raised by 28% (the median by which the solid metals' calculated surface energies exceed their liquids' measured surface tensions), and were 0.76 J/m² too high on average, most of all on nitrides, SiC and diamond, and their differences were worse than predicting none (1.04 against 0.54 J/m²). The dipole is unchecked. Where two metals' barriers were calculated to differ by 0.65 eV or more, the measured difference was typically a third of that, so a ranking of metals is the calculation's, and may not hold in real contacts. The 25 electron barriers that were calculated at 0.6 eV or less, with 1.5 eV or more for holes, were 0.5 eV too low on average. About a fifth of the library was added after this comparison: most of its magnets, ordered alloys and semimetals, every crystal of over 24 atoms, and those with Pr, Nd or a noble gas. Eleven electron barriers with those metals, seven of them Cr's, were then 0.77 eV off, or 0.43 without Cr on BN, which was 2.2 eV too low. Three more were stopped unfinished.", "properties": {"electron barrier": {"bar": "missed, with an error in a change of substrate of 0.63 eV, against a bar of 0.40 and 1.31 for predicting no change", "least_change_taken_as_resolved": "0.65 eV"}, "hole barrier": {"bar": "missed, with an error in a change of substrate of 0.80 eV, against a bar of 0.40 and 1.71 for predicting no change", "least_change_taken_as_resolved": "0.8 eV"}}, "failed": {"a barrier's change between two metals on one substrate": "an error of 0.44 eV, against a bar of 0.40 and 0.38 for predicting no change", "work of separation": "an error in a change of 1.04 J/m², against a bar of 0.45 and 0.54 for predicting no change"}}, "known_limit": "Against measurements of liquid metals on crystals with a gap, this method's works of separation did worse than predicting no change. They are those of ideal, clean faces, and can be many times the measured ones, above all on diamond, SiC and nitrides. Our DFT code often warns that a k-mesh, which is shifted off Γ, lacks the crystal's symmetry. For 107 bulk crystals with that warning, the HSE06 gaps were within 0.1 eV of VASP's. Its effect on the slabs is untested.", "warnings": ["Nothing tests how far the two crystals would react in time, or whether this interface could be grown. Other faces, endings or oxygen contents can give very different values."], "caution": "Some of these results are doubtful; see the notes after them.", "substrate": {"formula": "AlP", "space_group": "F-43m", "lattice_lengths_A": [5.464, 5.464, 5.464], "face": "(110)", "cells_in_the_ending": 1, "outer_planes_before_relaxing": "AlP, AlP at 1.9 Å", "on_the_relaxed_bare_face": "each element's outermost atom lies at a depth of 0.0 Å for P and 0.6 Å for Al", "hse06_gap_eV": 2.27, "r2scan_rvv10_gap_without_spin_orbit_coupling_eV": 1.86, "spin_orbit_coupling_included": false, "bare_ionisation_energy_eV": 6.29, "bare_electron_affinity_eV": 4.03}, "film": {"formula": "Ni5Ge3", "space_group": "C2", "lattice_lengths_A": [10.693, 6.659, 6.286], "face": "(001)", "cells_in_the_ending": 1, "outer_planes_before_relaxing": "Ni, NiGe at 0.4 Å, NiGe at 0.9 Å, Ni at 1.2 Å", "on_the_relaxed_bare_face": "each element's outermost atom lies at a depth of 0.0 Å for Ni and 0.3 Å for Ge", "note": "The lattice lengths are the unstrained crystal's, and the bare levels the strained film's.", "bare_work_function_eV": 4.73}, "fit": "3 cells of Ni₅Ge₃(001) on 5 of AlP(110), with [010] along [1-1-2], in 105.5 Å² and 244 atoms; the film is strained by +3.1% and −4.2% in the plane and +0.8% along its normal", "values": {"electron_barrier_eV": 0.82, "hole_barrier_eV": 1.44, "work_of_separation_J_per_m2": 2.05, "shortest_distance_across_A": 2.14, "interface_dipole_eV": -0.12}, "standard_errors": {"work_of_separation_J_per_m2": 0.04, "electron_barrier_eV": 0.05, "hole_barrier_eV": 0.05, "interface_dipole_eV": 0.11, "shortest_distance_across_A": 0.04}, "definitions": {"electron_barrier_eV": "The substrate's conduction edge less the Fermi level.", "hole_barrier_eV": "The Fermi level less the substrate's valence edge.", "work_of_separation_J_per_m2": "The energy to part the interface into two relaxed slabs, with the film still strained.", "shortest_distance_across_A": "The shortest distance between an atom of the substrate and one of the film.", "interface_dipole_eV": "How far joining raises the film's levels against the substrate's, from where a common vacuum level puts them.", "standard_errors": "Rough allowances for tied endings, a field in a slab, charge in r²SCAN's bands or a semimetal's gap on the k-mesh. They aren't statistical, and leave out the method's own error."}, "search": ["the learned potential PET-MAD, with D3's dispersion, relaxed 48 placings of 3 pairs of endings, and has a work of separation of 2.13 J/m² for this one", "AlP ends, before relaxing and in one cell of its face, in AlP, AlP at 1.9 Å", "Ni₅Ge₃ ends, before relaxing and in one cell of its face, in Ni, NiGe at 0.4 Å, NiGe at 0.9 Å, Ni at 1.2 Å", "Ni₅Ge₃ is chiral, and the search may have laid it in either hand"], "other_endings": ["in the same DFT with Ni₅Ge₃ ending in Ni, NiGe at 0.4 Å, NiGe at 0.9 Å, Ni at 1.3 Å, which ranks 0.06 J/m² behind: electron barrier 0.72 eV, hole barrier 1.55 eV, dipole +0.10 eV and work of separation 1.97 J/m², with a bare work function of 4.84 eV for Ni₅Ge₃ and Ni–P nearest across (its joined cell's furthest atom, of Ni, moved 0.56 Å)", "in the same DFT with Ni₅Ge₃ ending in Ge, Ni at 0.5 Å, NiGe at 1.0 Å, NiGe at 1.5 Å, which ranks 0.55 J/m² behind: electron barrier 1.02 eV, hole barrier 1.24 eV, dipole −0.15 eV and work of separation 1.51 J/m², with a bare work function of 4.90 eV for Ni₅Ge₃ and Ni–P nearest across (its joined cell's furthest atom, of Ni, moved 0.63 Å)", "another pair of endings ties with the first, in this ranking or in the potential's alone, so its values could have come first"], "bonding": "shortest distance across 2.14 Å (Ni–P, the film's atom first); contacts within 1.17 times their covalent radii and 0.7 Å of both atoms' shortest: Ni–P 12.3 per nm² at 2.14–2.68 Å, Ni–Al 15.2 per nm² at 2.36–2.79 Å, Ge–P 1.9 per nm² at 2.48–2.50 Å, Ge–Al 2.8 per nm² at 2.58–2.82 Å", "structure": {"cell_A": [[3.863, 5.464, 0.0], [-11.59, 10.927, 0.0], [0.0, 0.0, 48.0]], "symbols": "Al P Al P Al P Al P Al P Al P Al P Al P Al P Al P Al P Al P Al P Al P Al P Al P Al P Al P Al P Al P Al P Al P Al P Al P Al P Al P Al P Al P Al P Al P Al P Al P Al P Al P Al P Al P Al P Al P Al P Al P Al P Al P Al P Al P Al P Al P Al P Al P Al P Al P Ge Ni Ni Ge Ni Ge Ni Ni Ge Ni Ni Ge Ni Ge Ni Ni Ge Ni Ni Ge Ni Ge Ni Ni Ge Ni Ni Ge Ni Ge Ni Ni Ge Ni Ni Ge Ni Ge Ni Ni Ge Ni Ni Ge Ni Ge Ni Ni Ge Ni Ni Ge Ni Ge Ni Ni Ge Ni Ni Ge Ni Ge Ni Ni Ge Ni Ni Ge Ni Ge Ni Ni Ge Ni Ni Ge Ni Ge Ni Ni Ge Ni Ni Ge Ni Ge Ni Ni Ge Ni Ni Ge Ni Ge Ni Ni Ge Ni Ni Ge Ni Ge Ni Ni Ge Ni Ni Ge Ni Ge Ni Ni Ge Ni Ni Ge Ni Ge Ni Ni Ge Ni Ni Ge Ni Ge Ni Ni Ge Ni Ni Ge Ni Ge Ni Ni Ge Ni Ni Ge Ni Ge Ni Ni", "substrate_atoms": 100, "positions_from_the_learned_potential_A": [[-5.8, 13.25, 7.42], [-7.73, 12.15, 6.81], [-7.73, 10.93, 8.83], [-9.66, 9.56, 8.93], [-5.79, 13.64, 10.86], [-7.73, 12.27, 10.83], [-7.73, 10.93, 12.77], [-9.66, 9.56, 12.77], [-5.8, 13.66, 14.7], [-7.73, 12.29, 14.7], [-7.73, 10.93, 16.64], [-9.66, 9.56, 16.64], [-5.8, 13.66, 18.57], [-7.73, 12.29, 18.57], [-7.74, 10.91, 20.51], [-9.67, 9.54, 20.51], [-5.82, 13.64, 22.44], [-7.69, 12.2, 22.5], [-7.87, 11.58, 24.83], [-9.68, 9.61, 24.36], [-1.94, 7.79, 7.42], [-3.87, 6.69, 6.81], [-3.86, 5.47, 8.83], [-1.93, 9.56, 8.93], [-1.93, 8.18, 10.86], [-3.86, 6.81, 10.83], [-3.86, 5.46, 12.77], [-1.93, 9.56, 12.77], [-1.93, 8.2, 14.7], [-3.86, 6.83, 14.7], [-3.86, 5.46, 16.64], [-1.93, 9.56, 16.64], [-1.93, 8.2, 18.57], [-3.86, 6.83, 18.57], [-3.84, 5.51, 20.55], [-1.9, 9.59, 20.49], [-1.9, 8.31, 22.46], [-3.82, 6.93, 22.49], [-4.69, 6.57, 24.74], [-1.75, 9.86, 24.27], [-5.8, 7.79, 7.42], [-3.87, 12.15, 6.81], [-3.86, 10.93, 8.83], [-5.8, 9.56, 8.93], [-5.79, 8.18, 10.86], [-3.86, 12.27, 10.83], [-3.86, 10.93, 12.77], [-5.8, 9.56, 12.77], [-5.8, 8.2, 14.7], [-3.86, 12.29, 14.7], [-3.86, 10.93, 16.64], [-5.8, 9.56, 16.64], [-5.8, 8.2, 18.57], [-3.86, 12.29, 18.57], [-3.87, 10.9, 20.45], [-5.82, 9.57, 20.44], [-5.83, 8.1, 22.23], [-3.93, 12.24, 22.37], [-3.98, 10.76, 24.2], [-5.96, 9.04, 24.33], [-9.66, 13.25, 7.42], [-0.0, 1.22, 6.81], [-0.0, 0.0, 8.83], [1.93, 4.1, 8.93], [-9.66, 13.64, 10.86], [0.0, 1.34, 10.83], [0.0, 0.0, 12.77], [1.93, 4.1, 12.77], [-9.66, 13.66, 14.7], [0.0, 1.37, 14.7], [0.0, 0.0, 16.64], [1.93, 4.1, 16.64], [-9.66, 13.66, 18.57], [0.0, 1.37, 18.57], [-7.73, 16.35, 20.42], [1.91, 4.11, 20.47], [-9.62, 13.52, 22.25], [-0.03, 1.37, 22.28], [-7.79, 16.27, 24.04], [2.12, 3.58, 24.33], [-1.94, 2.33, 7.42], [-0.0, 6.69, 6.81], [-0.0, 5.47, 8.83], [-1.93, 4.1, 8.93], [-1.93, 2.72, 10.86], [0.0, 6.81, 10.83], [-0.0, 5.46, 12.77], [-1.93, 4.1, 12.77], [-1.93, 2.73, 14.7], [0.0, 6.83, 14.7], [-0.0, 5.46, 16.64], [-1.93, 4.1, 16.64], [-1.93, 2.73, 18.57], [-0.0, 6.83, 18.57], [-0.01, 5.5, 20.54], [-1.93, 4.13, 20.5], [-1.92, 2.78, 22.43], [0.02, 6.89, 22.5], [0.11, 5.78, 24.59], [-1.68, 4.11, 24.37], [-6.58, 6.59, 41.19], [-2.17, 5.37, 40.64], [-1.93, 7.88, 40.22], [-4.19, 4.11, 40.25], [-4.31, 6.42, 40.2], [-1.52, 3.26, 40.13], [-2.48, 10.38, 39.55], [-6.04, 7.61, 39.03], [-1.77, 6.28, 38.56], [-1.29, 8.96, 37.94], [-3.62, 7.72, 37.99], [-4.99, 5.8, 37.67], [-0.78, 4.59, 37.17], [-2.97, 3.44, 37.02], [-6.9, 6.99, 36.73], [-2.85, 5.79, 36.48], [-2.38, 8.28, 35.91], [-4.78, 6.86, 35.39], [-1.88, 3.92, 35.02], [-0.44, 5.74, 34.82], [-6.71, 8.1, 34.53], [-3.96, 5.0, 34.27], [-2.53, 6.82, 34.1], [0.37, 3.87, 33.7], [-4.59, 7.95, 33.19], [-1.56, 5.02, 32.65], [-3.91, 3.82, 32.29], [-1.31, 7.33, 32.14], [-3.56, 6.21, 31.84], [-1.97, 10.54, 31.55], [-3.23, 8.59, 31.36], [-5.58, 7.37, 31.04], [-2.52, 4.51, 30.54], [-7.52, 8.45, 29.93], [-4.64, 5.56, 29.6], [-3.17, 7.36, 29.4], [-0.43, 4.27, 29.22], [-6.65, 6.6, 28.61], [-5.3, 8.44, 28.74], [-2.37, 5.45, 28.32], [-0.8, 9.6, 27.76], [-4.32, 6.53, 27.21], [-0.18, 5.35, 27.01], [-1.68, 3.42, 26.79], [-6.05, 7.92, 26.25], [-2.16, 6.43, 26.17], [-3.55, 4.56, 25.61], [0.25, 3.46, 25.5], [-0.15, 6.59, 41.19], [-11.19, 10.84, 40.64], [0.65, 2.41, 40.22], [2.25, 4.11, 40.25], [2.13, 6.42, 40.2], [-6.67, 14.18, 40.13], [0.1, 4.91, 39.55], [0.4, 7.61, 39.03], [-10.78, 11.75, 38.56], [1.29, 3.49, 37.94], [-1.05, 2.26, 37.99], [1.45, 5.8, 37.67], [-9.79, 10.05, 37.17], [-8.12, 14.37, 37.02], [-0.46, 6.99, 36.73], [-0.28, 0.33, 36.48], [0.2, 2.82, 35.91], [1.66, 6.86, 35.39], [-7.03, 14.85, 35.02], [-9.45, 11.2, 34.82], [-0.27, 8.1, 34.53], [2.48, 5.0, 34.27], [0.05, 1.35, 34.1], [-8.65, 9.33, 33.7], [-2.01, 2.48, 33.19], [-10.57, 10.48, 32.65], [2.53, 3.82, 32.29], [1.27, 1.87, 32.14], [2.88, 6.21, 31.84], [0.61, 5.07, 31.55], [-0.66, 3.13, 31.36], [0.86, 7.37, 31.04], [-7.63, 15.36, 30.49], [-1.1, 8.51, 30.02], [1.88, 5.38, 29.69], [-0.64, 1.83, 29.47], [-9.44, 9.72, 29.04], [-0.25, 6.62, 28.93], [-2.75, 3.03, 28.81], [-11.4, 10.91, 28.24], [1.63, 4.04, 27.78], [2.01, 6.63, 27.56], [-9.43, 10.84, 26.62], [-6.94, 14.42, 26.56], [0.09, 7.64, 26.52], [0.13, 1.25, 26.23], [2.16, 5.19, 25.74], [-7.88, 9.25, 25.5], [-9.16, 12.05, 41.19], [-4.75, 10.84, 40.64], [-4.5, 13.34, 40.22], [-6.76, 9.57, 40.25], [-6.88, 11.88, 40.2], [-4.09, 8.72, 40.13], [-8.92, 10.38, 39.55], [-8.61, 13.07, 39.03], [-4.34, 11.75, 38.56], [-7.73, 8.96, 37.94], [-6.2, 13.19, 37.99], [-7.57, 11.26, 37.67], [-3.35, 10.05, 37.17], [-5.54, 8.9, 37.02], [-9.48, 12.46, 36.73], [-5.43, 11.25, 36.48], [-4.95, 13.74, 35.91], [-7.35, 12.32, 35.39], [-4.46, 9.39, 35.02], [-3.02, 11.2, 34.82], [-9.28, 13.57, 34.53], [-6.54, 10.46, 34.27], [-5.1, 12.28, 34.1], [-2.21, 9.33, 33.7], [-7.16, 13.41, 33.19], [-4.14, 10.48, 32.65], [-6.48, 9.28, 32.29], [-7.75, 7.33, 32.14], [-6.14, 11.67, 31.84], [-8.41, 10.54, 31.55], [-5.81, 14.06, 31.36], [-8.15, 12.84, 31.04], [-5.09, 9.96, 30.47], [1.46, 2.88, 29.94], [-7.23, 11.03, 29.58], [-5.8, 12.85, 29.37], [-2.96, 9.72, 28.96], [-9.27, 12.03, 28.64], [-7.93, 13.9, 28.67], [-4.95, 11.03, 28.25], [-7.27, 9.67, 27.72], [-6.98, 12.14, 27.13], [-2.82, 10.95, 26.42], [-4.06, 9.0, 26.89], [-9.06, 13.36, 26.18], [-4.64, 12.54, 26.26], [-5.69, 10.54, 25.82], [-1.99, 8.67, 26.01]], "relaxed_positions_A": [[-5.8, 13.25, 7.42], [-7.73, 12.15, 6.81], [-7.73, 10.93, 8.83], [-9.66, 9.56, 8.93], [-5.79, 13.64, 10.86], [-7.73, 12.27, 10.83], [-7.73, 10.93, 12.77], [-9.66, 9.56, 12.77], [-5.8, 13.66, 14.7], [-7.73, 12.29, 14.7], [-7.73, 10.93, 16.64], [-9.66, 9.56, 16.64], [-5.8, 13.66, 18.57], [-7.73, 12.29, 18.57], [-7.75, 10.91, 20.52], [-9.67, 9.54, 20.52], [-5.83, 13.62, 22.45], [-7.7, 12.19, 22.53], [-7.88, 11.59, 24.88], [-9.72, 9.61, 24.39], [-1.94, 7.79, 7.42], [-3.87, 6.69, 6.81], [-3.86, 5.47, 8.83], [-1.93, 9.56, 8.93], [-1.93, 8.18, 10.86], [-3.86, 6.81, 10.83], [-3.86, 5.46, 12.77], [-1.93, 9.56, 12.77], [-1.93, 8.2, 14.7], [-3.86, 6.83, 14.7], [-3.86, 5.46, 16.64], [-1.93, 9.56, 16.64], [-1.93, 8.2, 18.57], [-3.86, 6.83, 18.57], [-3.85, 5.51, 20.56], [-1.91, 9.59, 20.48], [-1.91, 8.31, 22.45], [-3.83, 6.92, 22.5], [-4.72, 6.58, 24.75], [-1.76, 9.87, 24.24], [-5.8, 7.79, 7.42], [-3.87, 12.15, 6.81], [-3.86, 10.93, 8.83], [-5.8, 9.56, 8.93], [-5.79, 8.18, 10.86], [-3.86, 12.27, 10.83], [-3.86, 10.93, 12.77], [-5.8, 9.56, 12.77], [-5.8, 8.2, 14.7], [-3.86, 12.29, 14.7], [-3.86, 10.93, 16.64], [-5.8, 9.56, 16.64], [-5.8, 8.2, 18.57], [-3.86, 12.29, 18.57], [-3.87, 10.9, 20.47], [-5.82, 9.58, 20.44], [-5.83, 8.11, 22.23], [-3.93, 12.24, 22.39], [-3.99, 10.73, 24.22], [-5.95, 9.03, 24.36], [-9.66, 13.25, 7.42], [-0.0, 1.22, 6.81], [-0.0, 0.0, 8.83], [1.93, 4.1, 8.93], [-9.66, 13.64, 10.86], [0.0, 1.34, 10.83], [0.0, 0.0, 12.77], [1.93, 4.1, 12.77], [-9.66, 13.66, 14.7], [0.0, 1.37, 14.7], [0.0, 0.0, 16.64], [1.93, 4.1, 16.64], [-9.66, 13.66, 18.57], [0.0, 1.37, 18.57], [-7.74, 16.35, 20.43], [1.91, 4.1, 20.48], [-9.61, 13.55, 22.3], [-0.03, 1.39, 22.27], [-7.8, 16.33, 24.07], [2.2, 3.58, 24.41], [-1.94, 2.33, 7.42], [-0.0, 6.69, 6.81], [-0.0, 5.47, 8.83], [-1.93, 4.1, 8.93], [-1.93, 2.72, 10.86], [0.0, 6.81, 10.83], [0.0, 5.46, 12.77], [-1.93, 4.1, 12.77], [-1.93, 2.73, 14.7], [0.0, 6.83, 14.7], [0.0, 5.46, 16.64], [-1.93, 4.1, 16.64], [-1.93, 2.73, 18.57], [0.0, 6.83, 18.57], [-0.01, 5.5, 20.54], [-1.93, 4.13, 20.5], [-1.92, 2.78, 22.44], [0.01, 6.89, 22.49], [0.05, 5.83, 24.6], [-1.68, 4.13, 24.41], [-6.57, 6.57, 41.24], [-2.16, 5.35, 40.69], [-1.91, 7.86, 40.27], [-4.17, 4.09, 40.31], [-4.29, 6.4, 40.26], [-1.5, 3.23, 40.18], [-2.46, 10.35, 39.6], [-6.02, 7.58, 39.08], [-1.75, 6.26, 38.61], [-1.27, 8.94, 37.99], [-3.6, 7.7, 38.05], [-4.97, 5.78, 37.72], [-0.76, 4.57, 37.22], [-2.95, 3.42, 37.07], [-6.88, 6.97, 36.78], [-2.83, 5.77, 36.53], [-2.36, 8.26, 35.96], [-4.76, 6.84, 35.44], [-1.87, 3.9, 35.07], [-0.42, 5.72, 34.87], [-6.69, 8.08, 34.59], [-3.94, 4.98, 34.32], [-2.51, 6.79, 34.16], [0.38, 3.85, 33.75], [-4.57, 7.93, 33.24], [-1.54, 5.0, 32.7], [-3.89, 3.8, 32.34], [-1.29, 7.31, 32.19], [-3.54, 6.18, 31.9], [-1.95, 10.52, 31.6], [-3.21, 8.57, 31.41], [-5.56, 7.35, 31.09], [-2.51, 4.48, 30.58], [-7.51, 8.43, 29.96], [-4.63, 5.56, 29.63], [-3.18, 7.37, 29.43], [-0.43, 4.25, 29.24], [-6.64, 6.59, 28.64], [-5.29, 8.43, 28.76], [-2.37, 5.46, 28.37], [-0.81, 9.59, 27.78], [-4.33, 6.51, 27.23], [-0.2, 5.33, 27.04], [-1.68, 3.4, 26.8], [-6.09, 7.92, 26.3], [-2.18, 6.44, 26.22], [-3.56, 4.57, 25.62], [0.29, 3.46, 25.54], [-0.13, 6.57, 41.24], [-11.17, 10.82, 40.69], [0.67, 2.39, 40.27], [2.27, 4.09, 40.31], [2.15, 6.4, 40.26], [-6.65, 14.16, 40.18], [0.11, 4.89, 39.6], [0.42, 7.58, 39.08], [-10.76, 11.72, 38.61], [1.3, 3.47, 37.99], [-1.03, 2.24, 38.05], [1.47, 5.78, 37.72], [-9.77, 10.03, 37.22], [-8.1, 14.34, 37.07], [-0.44, 6.97, 36.78], [-0.26, 0.3, 36.53], [0.22, 2.79, 35.96], [1.68, 6.84, 35.44], [-7.02, 14.83, 35.07], [-9.44, 11.18, 34.87], [-0.25, 8.08, 34.59], [2.49, 4.98, 34.32], [0.07, 1.33, 34.16], [-8.63, 9.31, 33.75], [-2.0, 2.46, 33.24], [-10.56, 10.46, 32.7], [2.55, 3.8, 32.34], [1.29, 1.84, 32.19], [2.9, 6.18, 31.9], [0.62, 5.05, 31.6], [-0.64, 3.11, 31.41], [0.88, 7.35, 31.09], [-7.63, 15.33, 30.53], [-1.08, 8.5, 30.06], [1.88, 5.39, 29.72], [-0.62, 1.84, 29.5], [-9.42, 9.71, 29.1], [-0.23, 6.61, 28.96], [-2.76, 3.04, 28.82], [-11.37, 10.92, 28.32], [1.65, 4.06, 27.79], [2.02, 6.61, 27.61], [-9.39, 10.84, 26.75], [-6.85, 14.38, 26.55], [0.12, 7.62, 26.5], [0.17, 1.24, 26.29], [2.08, 5.3, 25.7], [-7.89, 9.27, 25.52], [-9.14, 12.03, 41.24], [-4.73, 10.82, 40.69], [-4.49, 13.32, 40.27], [-6.74, 9.55, 40.31], [-6.87, 11.86, 40.26], [-4.07, 8.7, 40.18], [-8.9, 10.35, 39.6], [-8.59, 13.05, 39.08], [-4.32, 11.72, 38.61], [-7.71, 8.94, 37.99], [-6.18, 13.17, 38.05], [-7.55, 11.24, 37.72], [-3.33, 10.03, 37.22], [-5.53, 8.88, 37.07], [-9.46, 12.44, 36.78], [-5.41, 11.23, 36.53], [-4.94, 13.72, 35.96], [-7.34, 12.3, 35.44], [-4.44, 9.36, 35.07], [-3.0, 11.18, 34.87], [-9.26, 13.54, 34.59], [-6.52, 10.44, 34.32], [-5.08, 12.26, 34.16], [-2.19, 9.31, 33.75], [-7.15, 13.39, 33.24], [-4.12, 10.46, 32.7], [-6.46, 9.26, 32.34], [-7.73, 7.31, 32.19], [-6.12, 11.65, 31.9], [-8.39, 10.52, 31.6], [-5.79, 14.03, 31.41], [-8.14, 12.81, 31.09], [-5.08, 9.93, 30.52], [1.49, 2.91, 30.0], [-7.21, 11.0, 29.64], [-5.81, 12.85, 29.41], [-2.96, 9.72, 29.03], [-9.23, 12.04, 28.74], [-7.91, 13.93, 28.66], [-4.95, 11.01, 28.31], [-7.26, 9.66, 27.75], [-6.98, 12.12, 27.19], [-2.79, 10.96, 26.46], [-4.04, 9.0, 26.9], [-9.03, 13.35, 26.26], [-4.64, 12.52, 26.3], [-5.69, 10.5, 25.89], [-1.95, 8.67, 26.0]], "largest_force_eV_per_A": 0.042}, "notes_on_the_results": {"warnings": ["The joined cell has rearranged, moving an atom of Al in AlP by 1.5 Å, and another search could end elsewhere."]}, "run_times": ["structure search with the learned potential PET-MAD and D3 (244 atoms): 1,095 s on 16 vCPUs (AMD EPYC).", "r²SCAN+rVV10 potentials and edges of a bulk crystal in our DFT code (2 atoms): 12 s on 16 vCPUs (AMD EPYC).", "HSE06 band edges of a bulk crystal in our DFT code (2 atoms): 4 s on 16 vCPUs (AMD EPYC).", "r²SCAN+rVV10 relaxation of a slab in our DFT code, 7 runs (100 to 244 atoms): 65 to 2,016 s each on 16 vCPUs (AMD EPYC).", "r²SCAN+rVV10 single point of a slab in our DFT code, 3 runs (244 atoms): 344 to 548 s each on 60 vCPUs (AMD EPYC, Intel Xeon).", "r²SCAN+rVV10 single point of a slab in our DFT code, 4 runs (100 to 144 atoms): 44 to 297 s each on 16 vCPUs (AMD EPYC)."]}